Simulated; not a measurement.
{"formula": "VSb2Se4", "space_group": "C2/m", "property": "a calculation that gave no result", "of": {"calculation": "magnetocrystalline anisotropy", "settings": {"functional": "r2SCAN", "self-consistent": false}}, "method": {"name": "magnetocrystalline anisotropy, for the crystal as relaxed in r²SCAN+rVV10", "program": "dft"}, "notes": ["The remaining notes are on the crystal's structure and ground state.", "Without a U, the gap in r²SCAN+rVV10 of a compound with moments on an open d shell can be several times too narrow.", "r²SCAN+rVV10 can choose the wrong magnetic order, or give one to a crystal that really has none."], "structure": {"cell": {"a": 13.001, "b": 3.927, "c": 15.703, "beta": 114.04}, "sites": [["V", "2a", 0, 0, 0], ["V", "2c", 0, 0, 0.5], ["Sb", "4i", 0.2313, 0, 0.3738], ["Sb", "4i", 0.3569, 0, 0.1335], ["Se", "4i", 0.0122, 0, 0.1703], ["Se", "4i", 0.1593, 0, 0.6738], ["Se", "4i", 0.3493, 0, 0.9637], ["Se", "4i", 0.3926, 0, 0.5427]], "relaxed_in": "r²SCAN+rVV10", "starting_structure": "a guess, made by putting other elements into another crystal's structure, and relaxing or resizing it with learned potentials"}, "ground_state": {"method": "r²SCAN+rVV10", "program": "dft", "energy_above_hull_meV_per_atom": 43, "magnetic_order": "ferromagnetic"}, "notes_on_the_results": {"notes": ["The anisotropy is not settled, since second variation comes out unstable, and self-consistent runs alone aren't made for an order of so low a symmetry. The finest k-mesh has 54 points, with a smearing of 0.05 eV. An unstable response may be the method's fault, or the calculated collinear order may be no minimum."]}, "run_times": {"this_calculation": ["r²SCAN single point with force-theorem magnetic anisotropy, stopped by an error, 3 runs (14 atoms, 54 k-points, spin-polarised): 53 s to 2.0 min each on 16 vCPUs (AMD EPYC), summing to 4.2 min.", "r²SCAN single point (14 atoms, 54 k-points, spin-polarised): 27 s on 16 vCPUs (AMD EPYC).", "pymatgen, Ewald sums of magnetic dipoles: 1 s on 4 vCPUs (Intel Xeon).", "Together these used 74 vCPU-minutes."]}}